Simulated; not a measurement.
{"material": "I-42d CuInS₂(110) on Pnma YF₃(010)", "family": "junctions of semiconductors and insulators", "design": {"substrate": "YF3", "film": "CuInS2", "fit": 1}, "method": "One abrupt interface between two stoichiometric slabs in vacuum, at 0 K, with the film strained to the substrate. Indices are on the axes of each space group's standard setting. Each crystal was relaxed beforehand in r²SCAN+rVV10 in VASP. The learned potential PET-MAD ranked its faces and endings, and with D3 chose the arrangement, and but for magnetic metals and some other magnets set the film's thinning and inner displacements and each slab's far face, which DFT holds as they are. r²SCAN+rVV10 in our DFT code (PAW, 480 eV, dipole correction) relaxed up to 6 Å on each side of the interface, and the same atoms of each slab alone, for up to three pairs of endings. The values are those of the pair with the highest work of separation less the cost of its two cuts, which is the potential's less what the bare slabs gain in DFT. A further search with PET-MAD and D3 then tried the film's other turns and mirror images, with the endings that had ranked first. The best placing of each was relaxed in the same way. They're ranked against single points of the first search's leading pair on that build, whose relaxed bare substrate they use where they share it. Another orientation is ranked by its joined cell's energy, as far as that holds with and without the change in the bare film's. A lead of under 0.05 J/m² counts as a tie, or under 0.2 where a cell has rearranged. Band edges are those of the unstrained bulk crystals in HSE06, plus any spin–orbit shift, lined up by the atoms' potentials in each slab's middle, and followed to the interface along any field there. The spin–orbit shifts of YF₃ and CuInS₂ are from r²SCAN in VASP.", "check_against_measurements": {"summary": "The valence offsets were compared with published measurements on 103 pairs, whatever face was measured, and the conduction offsets on 40, many of them derived from measured gaps. They were 0.91 and 0.93 eV off (root mean square). Half of the valence offsets were within 0.38 eV, but 19 missed by over 1 eV, and the worst by 3.9 eV. Sorted afterwards, those with a face that is said to be made neutral by a partly filled plane, or with a warning of a field, did no better than predicting no change, and those with a gap of over 6 eV were about 1.2 eV off. The work and the dipole are unchecked. About a fifth of the library was added after this comparison: most of its magnets, ordered alloys and semimetals, every crystal of over 24 atoms, and those with Pr, Nd or a noble gas.", "properties": {"valence offset": {"bar": "missed, with a mean error in a change of 0.92 eV, against a bar of 0.35 and 1.76 for predicting no change", "least_change_taken_as_resolved": "0.95 eV"}, "conduction offset": {"bar": "missed, with a mean error in a change of 0.70 eV, against a bar of 0.35 and 1.42 for predicting no change", "least_change_taken_as_resolved": "0.95 eV"}}}, "known_limit": "Our DFT code often warns that a k-mesh, which is shifted off Γ, lacks the crystal's symmetry. For 107 bulk crystals with that warning, the HSE06 gaps were within 0.1 eV of VASP's. Its effect on the slabs is untested.", "warnings": ["Nothing tests how far the two crystals would react in time, or whether this interface could be grown. Other faces, endings or oxygen contents can give very different values."], "caution": "Some of these results are doubtful; see the notes after them.", "substrate": {"formula": "YF3", "space_group": "Pnma", "lattice_lengths_A": [6.37, 6.835, 4.34], "face": "(010)", "cells_in_the_ending": 1, "outer_planes_before_relaxing": "F₂, Y₂F₂ at 1.3 Å, F₂ at 2.6 Å", "on_the_relaxed_bare_face": "each element's outermost atom lies at a depth of 0.0 Å for F and 1.3 Å for Y", "hse06_gap_eV": 10.31, "r2scan_rvv10_gap_without_spin_orbit_coupling_eV": 8.72, "spin_orbit_coupling_included": true, "bare_ionisation_energy_eV": 10.75, "bare_electron_affinity_eV": 0.44}, "film": {"formula": "CuInS2", "space_group": "I-42d", "lattice_lengths_A": [5.497, 5.497, 11.102], "face": "(110)", "cells_in_the_ending": 1, "outer_planes_before_relaxing": "CuInS₂, CuInS₂ at 2.1 Å", "on_the_relaxed_bare_face": "each element's outermost atom lies at a depth of 0.0 Å for S, 0.7 Å for In and 0.8 Å for Cu", "note": "The lattice lengths are the unstrained crystal's, and the bare levels the strained film's.", "hse06_gap_eV": 1.19, "r2scan_rvv10_gap_without_spin_orbit_coupling_eV": 0.37, "spin_orbit_coupling_included": true, "bare_ionisation_energy_eV": 5.79, "bare_electron_affinity_eV": 4.6}, "fit": "2 cells of CuInS₂(110) on 3 of YF₃(010), with [1-10] along [101], in 82.9 Å² and 240 atoms; the film is strained by +0.1% and −4.0% in the plane and +2.3% along its normal", "values": {"valence_offset_eV": 5.5, "conduction_offset_eV": -3.62, "work_of_separation_J_per_m2": 0.41, "shortest_distance_across_A": 2.12, "interface_dipole_eV": 0.54, "alignment": "straddling (type I), with the lower conduction edge in CuInS₂ and the higher valence edge in CuInS₂"}, "standard_errors": {"work_of_separation_J_per_m2": 0.04, "valence_offset_eV": 0.1, "conduction_offset_eV": 0.1, "interface_dipole_eV": 0.11}, "definitions": {"valence_offset_eV": "The film's valence edge less the substrate's.", "conduction_offset_eV": "The film's conduction edge less the substrate's.", "work_of_separation_J_per_m2": "The energy to part the interface into two relaxed slabs, with the film still strained.", "shortest_distance_across_A": "The shortest distance between an atom of the substrate and one of the film.", "interface_dipole_eV": "How far joining raises the film's levels against the substrate's, from where a common vacuum level puts them.", "standard_errors": "Rough allowances for tied endings, a field in a slab, charge in r²SCAN's bands or a semimetal's gap on the k-mesh. They aren't statistical, and leave out the method's own error."}, "search": ["the learned potential PET-MAD, with D3's dispersion, relaxed 32 placings in its first search and 32 more in its further one, and has a work of separation of 0.48 J/m² for the reported placing", "YF₃ ends, before relaxing and in one cell of its face, in F₂, Y₂F₂ at 1.3 Å, F₂ at 2.6 Å", "CuInS₂ ends, before relaxing and in one cell of its face, in CuInS₂, CuInS₂ at 2.1 Å"], "other_endings": ["in the same functional, on the earlier build, with the film mirrored or reversed, which ranks 0.04 J/m² behind: valence offset +5.30 eV, conduction offset −3.83 eV, dipole +0.33 eV and work of separation 0.34 J/m², with In–F nearest across (its joined cell's furthest atom, of F, moved 1.46 Å; less sure, for a rearranged joined cell and the start of a reaction or of mixing)"], "bonding": "shortest distance across 2.12 Å (In–F, the film's atom first); contacts within 1.17 times their covalent radii and 0.7 Å of both atoms' shortest: In–F 2.4 per nm² at 2.12–2.29 Å, S–Y 4.8 per nm² at 2.97–3.30 Å", "structure": {"cell_A": [[4.34, 6.37, 0.0], [-8.679, 6.37, 0.0], [0.0, 0.0, 57.6]], "symbols": "F F Y Y F F F F F F Y Y F F F F F F Y Y F F F F F F Y Y F F F F F F Y Y F F F F F F Y Y F F F F F F Y Y F F F F F F Y Y F F F F F F Y Y F F F F F F Y Y F F F F F F Y Y F F F F F F Y Y F F F F F F Y Y F F F F F F Y Y F F F F F F Y Y F F F F F F Y Y F F F F F F Y Y F F F F F F Y Y F F F F S Cu In S S Cu In S S Cu In S S Cu In S S Cu In S S Cu In S S Cu In S S Cu In S S Cu In S S Cu In S S Cu In S S Cu In S S Cu In S S Cu In S S Cu In S S Cu In S S Cu In S S Cu In S S Cu In S S Cu In S S Cu In S S Cu In S S Cu In S S Cu In S", "substrate_atoms": 144, "positions_from_the_learned_potential_A": [[-1.57, 10.56, 6.96], [-0.6, 7.38, 6.96], [-4.68, 5.56, 8.22], [-1.83, 8.74, 8.22], [-3.89, 9.69, 8.18], [-2.61, 6.5, 8.18], [-0.55, 7.42, 9.54], [-1.62, 10.61, 9.54], [-3.82, 11.7, 10.37], [-2.69, 8.51, 10.37], [-4.07, 7.21, 11.67], [-2.45, 10.39, 11.67], [-0.37, 9.42, 11.68], [-6.14, 6.23, 11.68], [-2.68, 8.5, 12.96], [-3.83, 11.68, 12.96], [-1.66, 10.61, 13.82], [-0.51, 7.43, 13.82], [-4.61, 5.54, 15.1], [-1.9, 8.72, 15.1], [-3.97, 9.69, 15.1], [-2.54, 6.5, 15.1], [-0.51, 7.43, 16.37], [-1.66, 10.61, 16.37], [-3.83, 11.68, 17.24], [-2.68, 8.5, 17.24], [-4.07, 7.2, 18.51], [-2.44, 10.39, 18.51], [-0.37, 9.42, 18.51], [-6.14, 6.24, 18.51], [-2.68, 8.5, 19.79], [-3.83, 11.68, 19.79], [-1.66, 10.61, 20.65], [-0.51, 7.43, 20.65], [-4.6, 5.51, 21.92], [-1.91, 8.71, 21.93], [-3.95, 9.68, 21.96], [-2.56, 6.52, 21.94], [-0.53, 7.44, 23.24], [-1.66, 10.56, 23.3], [-3.83, 11.65, 24.29], [-2.75, 8.45, 24.17], [-4.19, 7.14, 25.4], [-2.45, 10.27, 25.42], [-0.43, 9.35, 25.58], [-6.27, 6.17, 25.6], [-2.71, 8.25, 26.75], [-0.33, 0.64, 27.4], [2.77, 4.19, 6.96], [-4.94, 7.38, 6.96], [-4.68, 11.93, 8.22], [-6.17, 8.74, 8.22], [0.45, 3.32, 8.18], [-6.95, 6.5, 8.18], [-4.89, 7.42, 9.54], [2.72, 4.24, 9.54], [0.52, 5.33, 10.37], [-7.03, 8.51, 10.37], [0.27, 0.84, 11.67], [1.89, 4.02, 11.67], [-4.71, 9.42, 11.68], [2.54, 6.23, 11.68], [-7.02, 8.5, 12.96], [0.51, 5.31, 12.96], [2.68, 4.24, 13.82], [-4.85, 7.43, 13.82], [-4.61, 11.91, 15.1], [-6.24, 8.72, 15.1], [0.37, 3.32, 15.1], [-6.88, 6.5, 15.1], [-4.85, 7.43, 16.37], [2.68, 4.24, 16.37], [0.51, 5.31, 17.24], [-7.02, 8.5, 17.24], [0.27, 0.83, 18.51], [1.9, 4.02, 18.51], [-4.71, 9.42, 18.51], [2.54, 6.24, 18.51], [-7.02, 8.5, 19.79], [0.51, 5.31, 19.79], [2.68, 4.24, 20.65], [-4.85, 7.43, 20.65], [-4.6, 11.9, 21.92], [-6.24, 8.7, 21.89], [0.38, 3.32, 21.96], [-6.87, 6.46, 21.97], [-4.87, 7.38, 23.25], [2.74, 4.21, 23.19], [0.56, 5.34, 24.01], [-6.95, 8.47, 24.05], [0.27, 0.97, 25.34], [1.9, 4.04, 25.27], [-4.67, 9.47, 25.58], [2.63, 6.23, 25.24], [1.56, 2.36, 26.57], [0.75, 5.34, 26.56], [-1.57, 4.19, 6.96], [-0.6, 1.01, 6.96], [-0.34, 5.56, 8.22], [-1.83, 2.38, 8.22], [-3.89, 3.32, 8.18], [1.73, 6.5, 8.18], [-0.55, 1.05, 9.54], [-1.62, 4.24, 9.54], [-3.82, 5.33, 10.37], [-2.69, 2.14, 10.37], [0.27, 7.21, 11.67], [-2.45, 4.02, 11.67], [-0.37, 3.05, 11.68], [-1.8, 6.23, 11.68], [-2.68, 2.13, 12.96], [-3.83, 5.31, 12.96], [-1.66, 4.24, 13.82], [-0.51, 1.06, 13.82], [-0.27, 5.54, 15.1], [-1.9, 2.35, 15.1], [-3.97, 3.32, 15.1], [1.8, 6.5, 15.1], [-0.51, 1.06, 16.37], [-1.66, 4.24, 16.37], [-3.83, 5.31, 17.24], [-2.68, 2.13, 17.24], [0.27, 7.2, 18.51], [-2.44, 4.02, 18.51], [-0.37, 3.05, 18.51], [-1.8, 6.24, 18.51], [-2.68, 2.13, 19.79], [-3.83, 5.31, 19.79], [-1.66, 4.24, 20.65], [-0.51, 1.06, 20.65], [-0.27, 5.54, 21.91], [-1.9, 2.36, 21.92], [-3.99, 3.32, 21.93], [1.82, 6.51, 21.95], [-0.47, 1.06, 23.2], [-1.69, 4.29, 23.2], [-3.84, 5.31, 24.11], [-2.73, 2.2, 24.04], [0.39, 7.18, 25.35], [-2.4, 4.09, 25.41], [-0.36, 3.15, 25.2], [-1.66, 6.22, 25.43], [-2.45, 2.12, 26.47], [-3.83, 5.36, 26.62], [-4.51, 4.25, 50.49], [-6.88, 8.5, 49.79], [-4.64, 11.83, 49.92], [-0.06, 1.33, 50.64], [1.15, 7.52, 48.49], [-0.93, 1.78, 48.6], [-5.53, 5.04, 48.39], [-1.27, 4.11, 48.27], [-0.13, 1.03, 46.56], [-2.2, 5.11, 46.42], [-6.51, 8.27, 46.43], [-4.36, 4.37, 46.3], [-1.1, 4.36, 44.56], [1.06, 5.09, 44.44], [-1.1, 1.89, 44.43], [0.94, 7.37, 44.33], [-4.48, 4.19, 42.56], [-6.53, 8.28, 42.46], [-2.19, 5.07, 42.46], [-0.01, 1.18, 42.33], [1.07, 7.55, 40.59], [-1.11, 1.91, 40.46], [1.07, 5.07, 40.46], [-1.23, 4.19, 40.35], [-0.14, 1.0, 38.59], [-2.19, 5.09, 38.48], [-6.53, 8.26, 38.49], [-4.35, 4.36, 38.35], [-1.1, 4.36, 36.61], [1.06, 5.09, 36.48], [-1.1, 1.89, 36.48], [0.94, 7.37, 36.38], [-4.48, 4.19, 34.61], [-6.53, 8.28, 34.51], [-2.19, 5.07, 34.51], [-0.01, 1.18, 34.38], [1.15, 7.5, 32.73], [-1.06, 1.93, 32.49], [1.14, 5.03, 32.45], [-1.19, 4.2, 32.4], [-0.21, 0.97, 30.62], [-2.07, 5.01, 30.42], [-6.63, 8.24, 30.42], [-4.27, 4.34, 30.58], [-1.4, 4.25, 28.4], [0.48, 5.04, 29.19], [-1.49, 1.86, 28.65], [0.6, 7.25, 28.71], [2.0, 4.25, 50.49], [-0.37, 8.5, 49.79], [-2.47, 5.46, 49.92], [-2.23, 7.7, 50.64], [-5.36, 7.52, 48.49], [-3.1, 8.15, 48.6], [0.98, 5.04, 48.39], [-3.44, 10.48, 48.27], [-2.3, 7.39, 46.56], [-4.37, 11.48, 46.42], [0.0, 8.27, 46.43], [2.15, 4.37, 46.3], [-3.27, 10.73, 44.56], [-5.45, 5.09, 44.44], [-3.27, 8.26, 44.43], [-5.57, 7.37, 44.33], [2.02, 4.19, 42.56], [-0.02, 8.28, 42.46], [-4.36, 11.44, 42.46], [-2.18, 7.55, 42.33], [-5.43, 7.55, 40.59], [-3.28, 8.28, 40.46], [-5.44, 5.07, 40.46], [-3.4, 10.56, 40.35], [-2.31, 7.37, 38.59], [-4.36, 11.46, 38.48], [-0.02, 8.26, 38.49], [2.16, 4.36, 38.35], [-3.27, 10.73, 36.61], [-5.45, 5.09, 36.48], [-3.27, 8.26, 36.48], [-5.57, 7.37, 36.38], [2.02, 4.19, 34.61], [-0.02, 8.28, 34.51], [-4.36, 11.44, 34.51], [-2.18, 7.55, 34.38], [-5.52, 7.6, 32.59], [-3.36, 8.33, 32.58], [-5.49, 5.15, 32.55], [-3.43, 10.6, 32.35], [-2.36, 7.3, 30.78], [-4.23, 11.45, 30.27], [-0.12, 8.27, 30.78], [2.23, 4.33, 30.34], [-3.17, 10.85, 28.3], [-5.64, 5.27, 29.14], [-3.28, 8.52, 28.88], [-5.38, 7.37, 28.48]], "relaxed_positions_A": [[-1.57, 10.56, 6.96], [-0.6, 7.38, 6.96], [-4.68, 5.56, 8.22], [-1.83, 8.74, 8.22], [-3.89, 9.69, 8.18], [-2.61, 6.5, 8.18], [-0.55, 7.42, 9.54], [-1.62, 10.61, 9.54], [-3.82, 11.7, 10.37], [-2.69, 8.51, 10.37], [-4.07, 7.21, 11.67], [-2.45, 10.39, 11.67], [-0.37, 9.42, 11.68], [-6.14, 6.23, 11.68], [-2.68, 8.5, 12.96], [-3.83, 11.68, 12.96], [-1.66, 10.61, 13.82], [-0.51, 7.43, 13.82], [-4.61, 5.54, 15.1], [-1.9, 8.72, 15.1], [-3.97, 9.69, 15.1], [-2.54, 6.5, 15.1], [-0.51, 7.43, 16.37], [-1.66, 10.61, 16.37], [-3.83, 11.68, 17.24], [-2.68, 8.5, 17.24], [-4.07, 7.2, 18.51], [-2.44, 10.39, 18.51], [-0.37, 9.42, 18.51], [-6.14, 6.24, 18.51], [-2.68, 8.5, 19.79], [-3.83, 11.68, 19.79], [-1.66, 10.61, 20.65], [-0.51, 7.43, 20.65], [-4.61, 5.52, 21.94], [-1.9, 8.72, 21.95], [-3.95, 9.69, 21.94], [-2.56, 6.53, 21.92], [-0.54, 7.44, 23.23], [-1.65, 10.58, 23.28], [-3.82, 11.65, 24.25], [-2.75, 8.46, 24.13], [-4.17, 7.14, 25.41], [-2.45, 10.27, 25.43], [-0.43, 9.35, 25.54], [-6.27, 6.17, 25.56], [-2.71, 8.26, 26.7], [-0.34, 0.66, 27.37], [2.77, 4.19, 6.96], [-4.94, 7.38, 6.96], [-4.68, 11.93, 8.22], [-6.17, 8.74, 8.22], [0.45, 3.32, 8.18], [-6.95, 6.5, 8.18], [-4.89, 7.42, 9.54], [2.72, 4.24, 9.54], [0.52, 5.33, 10.37], [-7.03, 8.51, 10.37], [0.27, 0.84, 11.67], [1.89, 4.02, 11.67], [-4.71, 9.42, 11.68], [2.54, 6.23, 11.68], [-7.02, 8.5, 12.96], [0.51, 5.31, 12.96], [2.68, 4.24, 13.82], [-4.85, 7.43, 13.82], [-4.61, 11.91, 15.1], [-6.24, 8.72, 15.1], [0.37, 3.32, 15.1], [-6.88, 6.5, 15.1], [-4.85, 7.43, 16.37], [2.68, 4.24, 16.37], [0.51, 5.31, 17.24], [-7.02, 8.5, 17.24], [0.27, 0.83, 18.51], [1.9, 4.02, 18.51], [-4.71, 9.42, 18.51], [2.54, 6.24, 18.51], [-7.02, 8.5, 19.79], [0.51, 5.31, 19.79], [2.68, 4.24, 20.65], [-4.85, 7.43, 20.65], [-4.61, 11.91, 21.94], [-6.23, 8.71, 21.9], [0.38, 3.33, 21.93], [-6.87, 6.47, 21.95], [-4.87, 7.39, 23.24], [2.73, 4.21, 23.18], [0.57, 5.35, 23.98], [-6.96, 8.47, 24.02], [0.27, 0.95, 25.34], [1.89, 4.03, 25.26], [-4.68, 9.46, 25.52], [2.64, 6.22, 25.22], [1.57, 2.34, 26.53], [0.73, 5.33, 26.52], [-1.57, 4.19, 6.96], [-0.6, 1.01, 6.96], [-0.34, 5.56, 8.22], [-1.83, 2.38, 8.22], [-3.89, 3.32, 8.18], [1.73, 6.5, 8.18], [-0.55, 1.05, 9.54], [-1.62, 4.24, 9.54], [-3.82, 5.33, 10.37], [-2.69, 2.14, 10.37], [0.27, 7.21, 11.67], [-2.45, 4.02, 11.67], [-0.37, 3.05, 11.68], [-1.8, 6.23, 11.68], [-2.68, 2.13, 12.96], [-3.83, 5.31, 12.96], [-1.66, 4.24, 13.82], [-0.51, 1.06, 13.82], [-0.27, 5.54, 15.1], [-1.9, 2.35, 15.1], [-3.97, 3.32, 15.1], [1.8, 6.5, 15.1], [-0.51, 1.06, 16.37], [-1.66, 4.24, 16.37], [-3.83, 5.31, 17.24], [-2.68, 2.13, 17.24], [0.27, 7.2, 18.51], [-2.44, 4.02, 18.51], [-0.37, 3.05, 18.51], [-1.8, 6.24, 18.51], [-2.68, 2.13, 19.79], [-3.83, 5.31, 19.79], [-1.66, 4.24, 20.65], [-0.51, 1.06, 20.65], [-0.28, 5.55, 21.92], [-1.89, 2.37, 21.94], [-3.99, 3.33, 21.91], [1.81, 6.52, 21.92], [-0.48, 1.06, 23.18], [-1.68, 4.3, 23.19], [-3.83, 5.32, 24.09], [-2.75, 2.2, 24.0], [0.39, 7.18, 25.35], [-2.4, 4.09, 25.42], [-0.36, 3.14, 25.17], [-1.66, 6.21, 25.41], [-2.43, 2.11, 26.41], [-3.84, 5.35, 26.58], [-4.53, 4.24, 50.47], [-6.89, 8.48, 49.77], [-4.66, 11.82, 49.91], [-0.07, 1.31, 50.63], [1.13, 7.51, 48.48], [-0.95, 1.76, 48.59], [-5.54, 5.03, 48.37], [-1.28, 4.09, 48.25], [-0.15, 1.01, 46.54], [-2.22, 5.09, 46.41], [-6.52, 8.25, 46.42], [-4.38, 4.35, 46.28], [-1.11, 4.34, 44.55], [1.05, 5.07, 44.42], [-1.12, 1.87, 44.42], [0.92, 7.35, 44.31], [-4.5, 4.17, 42.55], [-6.55, 8.26, 42.44], [-2.2, 5.06, 42.45], [-0.03, 1.16, 42.32], [1.06, 7.53, 40.57], [-1.12, 1.89, 40.45], [1.05, 5.05, 40.44], [-1.25, 4.17, 40.34], [-0.16, 0.98, 38.58], [-2.21, 5.07, 38.47], [-6.54, 8.24, 38.47], [-4.37, 4.34, 38.34], [-1.11, 4.34, 36.6], [1.05, 5.07, 36.47], [-1.12, 1.87, 36.47], [0.92, 7.35, 36.36], [-4.5, 4.17, 34.6], [-6.55, 8.26, 34.49], [-2.2, 5.06, 34.5], [-0.03, 1.16, 34.36], [1.13, 7.5, 32.7], [-1.08, 1.91, 32.48], [1.11, 5.03, 32.45], [-1.21, 4.18, 32.37], [-0.21, 0.94, 30.61], [-2.08, 5.0, 30.38], [-6.62, 8.21, 30.4], [-4.3, 4.35, 30.54], [-1.4, 4.24, 28.35], [0.48, 5.06, 29.15], [-1.5, 1.86, 28.68], [0.58, 7.26, 28.65], [1.98, 4.24, 50.47], [-0.38, 8.48, 49.77], [-2.49, 5.45, 49.91], [-2.24, 7.68, 50.63], [-5.38, 7.51, 48.48], [-3.12, 8.13, 48.59], [0.97, 5.03, 48.37], [-3.45, 10.46, 48.25], [-2.32, 7.38, 46.54], [-4.39, 11.46, 46.41], [-0.01, 8.25, 46.42], [2.13, 4.35, 46.28], [-3.28, 10.71, 44.55], [-5.46, 5.07, 44.42], [-3.29, 8.24, 44.42], [-5.59, 7.35, 44.31], [2.01, 4.17, 42.55], [-0.04, 8.26, 42.44], [-4.37, 11.42, 42.45], [-2.2, 7.53, 42.32], [-5.45, 7.53, 40.57], [-3.29, 8.26, 40.45], [-5.46, 5.05, 40.44], [-3.42, 10.54, 40.34], [-2.33, 7.35, 38.58], [-4.38, 11.44, 38.47], [-0.03, 8.24, 38.47], [2.14, 4.34, 38.34], [-3.28, 10.71, 36.6], [-5.46, 5.07, 36.47], [-3.29, 8.24, 36.47], [-5.59, 7.35, 36.36], [2.01, 4.17, 34.6], [-0.04, 8.26, 34.49], [-4.37, 11.42, 34.5], [-2.2, 7.53, 34.36], [-5.53, 7.59, 32.58], [-3.36, 8.29, 32.56], [-5.51, 5.13, 32.55], [-3.44, 10.56, 32.33], [-2.37, 7.27, 30.75], [-4.25, 11.41, 30.28], [-0.13, 8.27, 30.75], [2.2, 4.32, 30.32], [-3.2, 10.87, 28.24], [-5.65, 5.26, 29.07], [-3.3, 8.55, 28.89], [-5.38, 7.37, 28.42]], "largest_force_eV_per_A": 0.021}, "notes_on_the_results": {"warnings": ["The joined cell has rearranged, moving an atom of F in YF₃ by 2.1 Å, and another search could end elsewhere.", "The crystals have begun to react or mix, and the values include that. These atoms have lost at least half of their shortest bonds to their own crystal, and are bonded to the other: 1 F of YF₃ (from Y to In).", "Another arrangement ties with the reported one, so its values could have come first.", "The comparison with measurements was made on an earlier build than this pair's runs, and wasn't repeated on theirs."]}, "run_times": ["structure search with the learned potential PET-MAD and D3 (240 atoms): 553 s on 16 vCPUs (AMD EPYC).", "r²SCAN+rVV10 potentials and edges of a bulk crystal in our DFT code, 2 runs (8 to 16 atoms): 5 s each on 16 vCPUs (AMD EPYC).", "HSE06 band edges of a bulk crystal in our DFT code, 2 runs (8 to 16 atoms): 9 s each on 16 vCPUs (AMD EPYC, Intel Xeon).", "r²SCAN+rVV10 relaxation of a slab in our DFT code, 3 runs (96 to 240 atoms): 72 to 768 s each on 16 vCPUs (AMD EPYC, Intel Xeon).", "r²SCAN+rVV10 single point of a slab in our DFT code, 3 runs (96 to 240 atoms): 95 to 353 s each on 16 vCPUs (Intel Xeon).", "structure search with the learned potential PET-MAD and D3 (240 atoms): 541 s on 16 vCPUs (Intel Xeon).", "r²SCAN+rVV10 single point of a slab in our DFT code, 2 runs (240 atoms): 173 to 488 s each on 32 vCPUs (Intel Xeon).", "r²SCAN+rVV10 single point of a slab in our DFT code, 3 runs (96 to 144 atoms): 145 to 258 s each on 16 vCPUs (Intel Xeon).", "potentials and band edges of a bulk crystal in our DFT code, in r²SCAN+rVV10, 2 runs (8 to 16 atoms): 11 to 12 s each on 16 vCPUs (Intel Xeon).", "r²SCAN+rVV10 relaxation of a slab in our DFT code (240 atoms): 1,078 s on 32 vCPUs (Intel Xeon).", "r²SCAN+rVV10 relaxation of a slab in our DFT code (96 atoms): 72 s on 16 vCPUs (AMD EPYC).", "HSE06 band edges of YF₃, at listed points and over the zone, in our DFT code (16 atoms): 12 s on 16 vCPUs (AMD EPYC).", "HSE06 band edges of CuInS₂, at listed points and over the zone, in our DFT code (8 atoms): 14 s on 16 vCPUs (Intel Xeon)."]}